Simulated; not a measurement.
{"material": "amorphous Al₄₆Si₄₀Ta₁₄ oxynitride with 13% N", "family": "silicate, aluminate and oxynitride glasses", "design": {"Al": 46, "Mg": 0, "Sr": 0, "La": 0, "Y": 0, "Sc": 0, "Ta": 14, "Ti": 0, "nitrogen": 13}, "nominal_atomic_percent": {"Al": 16.86, "Si": 14.66, "Ta": 5.13, "O": 55.1, "N": 8.23}, "method": "One small cell of this glass, which a learned potential quenched from the melt. r²SCAN in the DFT code relaxed the atoms without spin, in a cell whose volume the potential had set, and HSE06 was run on the result. A gap lies between a cell's highest filled and lowest empty levels at Γ, so tail and defect states count. The formation energy is from the elements' crystals and O₂ and N₂ molecules, with no correction. The quench is many orders of magnitude faster than any real melt's, and the glass has no hydrogen or pores, so a deposited film may be denser or lighter. This composition may crystallise, unmix or lose nitrogen when it is really melted.", "check_against_measurements": "None of these values has been checked against measurements.", "atoms_in_the_cell": {"Al": 13, "N": 7, "O": 43, "Si": 12, "Ta": 4}, "shows_crystalline_order": false, "formation_energy_ev_per_atom": -2.722, "r2scan_gap_ev": 3.073, "hse06_gap_ev": 4.081, "relaxation": {"converged": true, "steps": 5, "energy_change_ev": -0.113, "largest_force_left_ev_per_angstrom": 0.038}, "structure_from_the_learned_potential": {"cubic_cell_side_angstrom": 10.171, "positions_angstrom": {"Al": [[5.041, 0.909, 10.161], [8.65, 0.717, 1.89], [0.384, 7.736, 5.985], [0.463, 6.649, 3.164], [4.932, 1.571, 7.52], [4.334, 9.577, 5.875], [2.098, 0.925, 9.231], [5.794, 1.609, 2.583], [8.906, 5.903, 7.742], [3.602, 8.11, 8.801], [6.306, 5.968, 10.166], [0.653, 8.071, 9.028], [5.427, 5.588, 4.119]], "N": [[3.341, 3.713, 5.026], [3.758, 6.09, 3.623], [2.946, 3.709, 2.288], [6.813, 7.615, 0.828], [10.026, 3.365, 1.72], [0.219, 4.738, 7.809], [5.195, 5.628, 6.046]], "O": [[5.619, 4.126, 2.993], [9.574, 8.087, 0.025], [8.525, 4.652, 3.937], [7.527, 2.062, 2.517], [7.971, 5.863, 6.251], [8.548, 1.069, 0.195], [9.253, 6.62, 2.077], [3.864, 8.773, 4.453], [1.768, 7.8, 3.035], [0.683, 9.448, 5.65], [5.063, 3.182, 7.038], [1.937, 1.658, 4.074], [4.981, 6.803, 8.906], [8.496, 9.204, 2.192], [1.894, 1.286, 0.792], [8.19, 0.131, 7.867], [9.564, 7.074, 4.635], [8.333, 0.298, 5.277], [0.003, 2.346, 6.126], [3.814, 1.267, 8.9], [3.54, 1.038, 6.135], [4.67, 1.49, 3.876], [4.987, 2.37, 1.163], [5.867, 0.369, 6.448], [1.977, 9.307, 8.952], [1.073, 2.059, 8.437], [4.3, 8.127, 2.02], [1.657, 6.592, 6.23], [9.994, 1.063, 3.056], [6.293, 1.45, 8.961], [9.806, 7.519, 7.607], [6.845, 6.607, 4.006], [5.847, 0.101, 1.547], [2.998, 4.726, 7.549], [7.507, 4.769, 0.747], [4.343, 8.394, 7.174], [1.177, 5.129, 3.67], [7.045, 8.326, 6.502], [8.655, 2.692, 8.263], [7.306, 6.066, 8.572], [4.676, 9.205, 9.918], [4.896, 5.012, 0.572], [2.019, 6.845, 8.793]], "Si": [[4.131, 4.332, 6.446], [2.738, 4.743, 3.709], [3.417, 2.008, 4.771], [8.201, 6.084, 4.671], [8.512, 7.87, 1.262], [7.4, 9.912, 6.506], [1.693, 5.678, 7.581], [5.509, 8.663, 1.12], [0.016, 3.004, 7.697], [7.958, 1.372, 8.922], [4.569, 3.927, 1.685], [3.377, 7.718, 3.318]], "Ta": [[8.296, 3.932, 2.173], [10.162, 0.85, 4.974], [1.413, 2.397, 2.177], [5.986, 6.868, 7.249]]}}, "structure_relaxed_by_dft": {"cubic_cell_side_angstrom": 10.171, "positions_angstrom": {"Al": [[5.055, 0.9, 10.168], [8.64, 0.716, 1.879], [0.424, 7.725, 5.969], [0.461, 6.644, 3.139], [4.935, 1.58, 7.535], [4.316, 9.59, 5.867], [2.092, 0.94, 9.244], [5.773, 1.591, 2.586], [8.898, 5.914, 7.738], [3.596, 8.105, 8.789], [6.299, 5.951, 0.001], [0.644, 8.072, 9.024], [5.445, 5.581, 4.114]], "N": [[3.341, 3.72, 5.043], [3.772, 6.094, 3.634], [2.954, 3.698, 2.309], [6.816, 7.594, 0.846], [10.005, 3.37, 1.685], [0.217, 4.747, 7.79], [5.182, 5.63, 6.044]], "O": [[5.651, 4.116, 2.977], [9.553, 8.08, 0.005], [8.524, 4.668, 3.927], [7.509, 2.038, 2.521], [7.969, 5.864, 6.246], [8.559, 1.055, 0.178], [9.241, 6.618, 2.066], [3.85, 8.779, 4.454], [1.767, 7.8, 3.036], [0.717, 9.453, 5.637], [5.079, 3.193, 7.06], [1.921, 1.642, 4.101], [4.977, 6.788, 8.873], [8.511, 9.208, 2.173], [1.899, 1.321, 0.824], [8.179, 0.133, 7.859], [9.584, 7.066, 4.629], [8.352, 0.282, 5.287], [0.013, 2.322, 6.134], [3.815, 1.257, 8.913], [3.535, 1.053, 6.151], [4.65, 1.488, 3.881], [4.986, 2.364, 1.164], [5.868, 0.386, 6.438], [1.961, 9.322, 8.961], [1.074, 2.071, 8.444], [4.291, 8.115, 2.016], [1.705, 6.594, 6.236], [9.992, 1.087, 3.059], [6.295, 1.45, 8.957], [9.822, 7.522, 7.583], [6.848, 6.621, 4.002], [5.857, 0.09, 1.532], [2.996, 4.716, 7.574], [7.495, 4.74, 0.774], [4.349, 8.409, 7.178], [1.18, 5.128, 3.659], [7.039, 8.331, 6.472], [8.649, 2.694, 8.247], [7.298, 6.059, 8.575], [4.669, 9.188, 9.92], [4.874, 5.025, 0.585], [2.019, 6.851, 8.803]], "Si": [[4.131, 4.334, 6.47], [2.743, 4.762, 3.725], [3.406, 2.014, 4.78], [8.209, 6.098, 4.662], [8.508, 7.869, 1.256], [7.389, 9.907, 6.506], [1.704, 5.681, 7.588], [5.513, 8.647, 1.118], [0.01, 3.014, 7.706], [7.96, 1.371, 8.914], [4.581, 3.925, 1.685], [3.372, 7.715, 3.32]], "Ta": [[8.282, 3.91, 2.189], [0.004, 0.848, 4.972], [1.402, 2.429, 2.194], [5.981, 6.875, 7.237]]}}, "run_times": ["a learned potential's quench at 7 K/ps in LAMMPS, 4 melts to a run, 4 runs (398 to 401 atoms): 3,099 to 4,263 s each on 4 vCPUs (AMD EPYC).", "a learned potential's quench of 6 small cells in LAMMPS (79 atoms): 215 s on 4 vCPUs (AMD EPYC).", "r²SCAN relaxation, 6 runs (79 to 82 atoms): 49 to 113 s each on 16 vCPUs (Intel Xeon).", "r²SCAN single point, 6 runs (79 to 82 atoms): 7 to 15 s each on 16 vCPUs (AMD EPYC, Intel Xeon).", "HSE06 single point, 6 runs (79 to 82 atoms): 20 to 31 s each on 16 vCPUs (Intel Xeon)."]}